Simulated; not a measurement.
{"property": "segregation of a dopant, solute or vacancy to a planar fault", "host": "Ag", "host_structure": "fcc", "fault": "intrinsic stacking fault on (1 1 1)", "guest": "interstitial B", "series": ["Interstitials at the intrinsic stacking fault on (1 1 1) in fcc Ag"], "definition": "A segregation energy is that of the cell with the guest at a site, less that with it at the reference, 11.9 Å from the fault's middle. A negative one means that the fault binds the guest.", "method": "r²SCAN in VASP 6.6.1, with plane waves and PAW, in a fixed periodic cell of 132 sites, in which the faults lie 26 Å apart and the guest 10.1 Å from its images. The learned potential PET-MAD, which knows no charge, relaxed 11 starts, in the empty spheres near the fault and far from it. r²SCAN relaxed every atom from 4 starts, among them the potential's lowest forms, with no shake to break a start's symmetry. It took the PAW files Ag and B, and our own optimiser moved the atoms. Any Bader charges are critic2's, on VASP's grid, and any moments are within the PAW spheres. The plane waves had a cutoff of 400 eV, with Gaussian smearing of 0.2 eV, and energies are taken to zero width. It was relaxed on 4×4×1 k-points, and its energy is on 6×6×2. Each final structure was run with and without spin, on the coarser mesh, and the lower state kept. PBEsol and RPBE repeated the main sites as single points on r²SCAN's structures, at 400 and 400 eV. The structures were scaled by 0.987 for PBEsol and 1.026 for RPBE, which brings the pure host to that functional's own volume. There is no spin–orbit coupling, and no vibration or temperature. Neighbours are listed out to 3.54 Å, or to 1.22 times the nearest one's distance if that is more. The clean fault's and the perfect crystal's values are from smaller cells, with their own meshes and cutoffs.", "known_errors": "These segregation energies haven't been checked against measurements. Wider or longer cells, or denser k-meshes, moved the energies of ten substitutional solutes in nonmagnetic elemental metals by 0.005 eV (5%) on average, and at most by 0.02. Larger cells weren't tried in compounds. A search with three times the starts and no symmetry changed one of 13 cases drawn at random, none of them an interstitial, by over 0.01 eV. That was Ni in TiN, by 0.06, which can leave its site in several directions. A metal's expansion is an estimate, corrected by the finer mesh's stress and a guessed stiffness, and can differ by 0.05 Å from its relaxed structure's. Any checks and tests that are quoted were made in another program, our DFT code, on like cells. On six nonmagnetic solutes in metals, the two programs' segregation energies differed on average by 0.005 eV (6%) in r²SCAN, and 0.006 (9%) in PBEsol and RPBE.", "segregation_energy_on_the_lowest_site_found_in_the_fault's_own_layers_eV": {"r2SCAN": -0.134, "PBEsol": -0.158, "RPBE": -0.098}, "agreement": "The methods agree on the sign. They span 0.06, or 46% of their mean size.", "sites": [{"height_ang": 0.0, "segregation_energy_eV": {"r2SCAN": -0.134, "PBEsol": -0.158, "RPBE": -0.098}, "r2SCAN": {"neighbours_ang": "6 Ag at 2.182", "bader_charge_e": 0.0, "segregation_on_the_coarser_mesh_eV": -0.149}}, {"height_ang": 2.37, "segregation_energy_eV": {"r2SCAN": -0.058}, "r2SCAN": {"neighbours_ang": "6 Ag at 2.182", "bader_charge_e": 0.0, "segregation_on_the_coarser_mesh_eV": -0.054}}, {"height_ang": 4.75, "segregation_energy_eV": {"r2SCAN": 0.0}, "r2SCAN": {"neighbours_ang": "6 Ag at 2.180", "bader_charge_e": 0.0, "segregation_on_the_coarser_mesh_eV": 0.004}}, {"height_ang": 11.87, "role": "the reference", "stands_at_eV": 0.0, "r2SCAN": {"neighbours_ang": "6 Ag at 2.181", "bader_charge_e": 0.0}}], "relaxation_volume_at_the_reference_from_the_cell's_pressure_r2SCAN_ang3": 11.1, "clean_fault_r2SCAN": {"energy_mJ_per_m2": 19.3, "expansion_along_the_normal_ang": 0.02, "volume_for_each_site_ang3": 17.33}, "perfect_crystal_r2SCAN": {"space_group": "Fm-3m (225)", "unstrained_cell_to_which_the_indices_refer": {"a_ang": 4.106, "b_ang": 4.106, "c_ang": 4.106, "alpha": 90.0, "beta": 90.0, "gamma": 90.0}, "bulk_modulus_at_fixed_shape_and_sites_GPa": 103}, "structures_r2SCAN": {"about": "The atoms are those nearest the guest, in Å from it, with z along the fault's normal.", "cell_ang": [[8.711, -5.029, 0.0], [0.0, 10.058, 0.0], [0.0, 0.0, 26.105]], "at_a_height_of_0.0_ang": ["B 0.000 0.000 0.000", "Ag 0.000 -1.770 -1.277", "Ag 1.533 -0.885 1.277", "Ag 1.533 0.885 -1.277", "Ag -1.533 -0.885 1.277", "Ag -1.533 0.885 -1.277", "Ag 0.000 1.770 1.277", "Ag 2.906 1.677 1.197", "Ag 2.906 -1.677 -1.197", "Ag 0.000 -3.355 1.197", "Ag 0.000 3.355 -1.197", "Ag -2.906 1.677 1.197", "Ag -2.906 -1.677 -1.197", "Ag 1.456 -0.841 -3.605", "Ag 0.000 -1.681 3.605", "Ag 1.456 0.841 3.605", "Ag -1.456 -0.841 -3.605", "Ag 0.000 1.681 -3.605", "Ag -1.456 0.841 3.605", "Ag -2.922 3.368 -1.200", "Ag -1.455 4.215 1.200", "Ag 1.455 -4.215 -1.200", "Ag 2.922 -3.368 1.200", "Ag 2.927 1.690 -3.601", "Ag 2.927 -1.690 3.601", "Ag 0.000 -3.380 -3.601", "Ag 0.000 3.380 3.601", "Ag -2.927 1.690 -3.601", "Ag -2.927 -1.690 3.601"], "at_the_reference": ["B 0.000 0.000 0.000", "Ag -1.533 -0.885 -1.273", "Ag 1.533 -0.885 -1.273", "Ag 0.000 1.770 -1.273", "Ag 1.532 0.885 1.275", "Ag 0.000 -1.769 1.275", "Ag -1.532 0.885 1.275", "Ag 2.906 1.678 -1.193", "Ag 0.000 -3.356 -1.193", "Ag -2.906 1.678 -1.193", "Ag -2.906 -1.678 1.195", "Ag 2.906 -1.678 1.195", "Ag 0.000 3.356 1.195", "Ag 0.000 0.000 -3.600", "Ag 0.000 0.000 3.603", "Ag 1.457 -4.212 1.198", "Ag 2.920 -3.368 -1.196", "Ag -2.920 3.368 1.198", "Ag -1.457 4.213 -1.196", "Ag -2.921 0.006 -3.596", "Ag -1.455 -2.533 -3.596", "Ag 1.455 -2.533 -3.596", "Ag 2.921 0.006 -3.596", "Ag -1.466 2.526 -3.596", "Ag 1.466 2.526 -3.596", "Ag -2.921 -0.007 3.598", "Ag -1.466 -2.526 3.598", "Ag 1.466 -2.526 3.598", "Ag 2.921 -0.007 3.598", "Ag -1.455 2.533 3.598"]}, "run_times": ["r²SCAN relaxation of the perfect crystal, in VASP (1 atoms): 360 s on 16 vCPUs (AMD EPYC).", "r²SCAN relaxation of a fault, with single points of it and of the perfect crystal, in VASP (11 atoms): 1,872 s on 32 vCPUs (AMD EPYC).", "a search of a guest's sites and forms on the learned potential PET-MAD (132 atoms): 64 s on 16 vCPUs (Intel Xeon).", "r²SCAN runs of the wide cell without a guest, in VASP, 2 runs (132 atoms): 5,490 to 11,358 s each on 32 vCPUs (AMD EPYC, Intel Xeon).", "r²SCAN relaxation and single point of a guest at one site, in VASP, 4 runs (133 atoms): 4,857 to 10,739 s each on 32 vCPUs (AMD EPYC).", "PBEsol search for the perfect crystal's volume, in VASP (1 atoms): 79 s on 16 vCPUs (AMD EPYC).", "PBEsol single points on r²SCAN's structures, in VASP, 2 runs (133 atoms): 4,755 to 5,581 s each on 32 vCPUs (AMD EPYC).", "RPBE search for the perfect crystal's volume, in VASP (1 atoms): 108 s on 16 vCPUs (AMD EPYC).", "RPBE single points on r²SCAN's structures, in VASP, 2 runs (133 atoms): 4,430 to 5,244 s each on 32 vCPUs (AMD EPYC)."]}